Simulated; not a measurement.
{"material": "P-3m1 La₂O₃(0001) on F-43m GaAs(111)B", "family": "junctions of semiconductors and insulators", "design": {"substrate": "GaAs", "film": "La2O3", "fit": 1}, "method": "One abrupt interface between two stoichiometric slabs in vacuum, at 0 K, with the film strained to the substrate. Indices are on the axes of each space group's standard setting. Each crystal was relaxed beforehand in r²SCAN+rVV10 in VASP. The learned potential PET-MAD ranked its faces and endings, and with D3 chose the arrangement, and but for magnetic metals and some other magnets set the film's thinning and inner displacements and each slab's far face, which DFT holds as they are. r²SCAN+rVV10 in our DFT code (PAW, 480 eV, dipole correction) relaxed up to 6 Å on each side of the interface, and the same atoms of each slab alone, for up to three pairs of endings. The values are those of the pair with the highest work of separation less the cost of its two cuts, which is the potential's less what the bare slabs gain in DFT. Band edges are those of the unstrained bulk crystals in HSE06, plus any spin–orbit shift from r²SCAN in VASP, lined up by the atoms' potentials in each slab's middle, and followed to the interface along any field there.", "check_against_measurements": {"summary": "The valence offsets were compared with published measurements on 103 pairs, whatever face was measured, and the conduction offsets on 40, many of them derived from measured gaps. They were 0.91 and 0.93 eV off (root mean square). Half of the valence offsets were within 0.38 eV, but 19 missed by over 1 eV, and the worst by 3.9 eV. Sorted afterwards, those with a face that is said to be made neutral by a partly filled plane, or with a warning of a field, did no better than predicting no change, and those with a gap of over 6 eV were about 1.2 eV off. The work and the dipole are unchecked. About a fifth of the library was added after this comparison: most of its magnets, ordered alloys and semimetals, every crystal of over 24 atoms, and those with Pr, Nd or a noble gas.", "properties": {"valence offset": {"bar": "missed, with a mean error in a change of 0.92 eV, against a bar of 0.35 and 1.76 for predicting no change", "least_change_taken_as_resolved": "0.95 eV"}, "conduction offset": {"bar": "missed, with a mean error in a change of 0.70 eV, against a bar of 0.35 and 1.42 for predicting no change", "least_change_taken_as_resolved": "0.95 eV"}}}, "known_limit": "Our DFT code often warns that a k-mesh, which is shifted off Γ, lacks the crystal's symmetry. For 107 bulk crystals with that warning, the HSE06 gaps were within 0.1 eV of VASP's. Its effect on the slabs is untested.", "warnings": ["Nothing tests how far the two crystals would react in time, or whether this interface could be grown. Other faces, endings or oxygen contents can give very different values."], "caution": "Some of these results are doubtful; see the notes after them.", "substrate": {"formula": "GaAs", "space_group": "F-43m", "lattice_lengths_A": [5.65, 5.65, 5.65], "face": "(111)B", "cells_in_the_ending": 4, "outer_planes_before_relaxing": "Ga, As₄ at 2.4 Å", "on_the_relaxed_bare_face": "each element's outermost atom lies at a depth of 0.0 Å for Ga and 1.0 Å for As", "hse06_gap_eV": 1.31, "r2scan_rvv10_gap_without_spin_orbit_coupling_eV": 1.02, "spin_orbit_coupling_included": true, "bare_ionisation_energy_eV": 4.86, "bare_electron_affinity_eV": 3.55}, "film": {"formula": "La2O3", "space_group": "P-3m1", "lattice_lengths_A": [3.924, 3.924, 6.077], "face": "(0001)", "cells_in_the_ending": 1, "outer_planes_before_relaxing": "O, La at 0.7 Å, O at 2.1 Å", "on_the_relaxed_bare_face": "each element's outermost atom lies at a depth of 0.0 Å for O and 0.6 Å for La", "note": "The lattice lengths are the unstrained crystal's, and the bare levels the strained film's.", "hse06_gap_eV": 5.27, "r2scan_rvv10_gap_without_spin_orbit_coupling_eV": 4.18, "spin_orbit_coupling_included": true, "bare_ionisation_energy_eV": 6.14, "bare_electron_affinity_eV": 0.87}, "fit": "4 cells of La₂O₃(0001) on 4 of GaAs(111)B, with [1-210] along [10-1], in 55.3 Å² and 116 atoms; the film is strained by +1.8% and +1.8% in the plane and −2.3% along its normal", "values": {"valence_offset_eV": -2.29, "conduction_offset_eV": 1.68, "work_of_separation_J_per_m2": 0.99, "shortest_distance_across_A": 1.81, "interface_dipole_eV": -1.01, "alignment": "straddling (type I), with the lower conduction edge in GaAs and the higher valence edge in GaAs"}, "standard_errors": {}, "definitions": {"valence_offset_eV": "The film's valence edge less the substrate's.", "conduction_offset_eV": "The film's conduction edge less the substrate's.", "work_of_separation_J_per_m2": "The energy to part the interface into two relaxed slabs, with the film still strained.", "shortest_distance_across_A": "The shortest distance between an atom of the substrate and one of the film.", "interface_dipole_eV": "How far joining raises the film's levels against the substrate's, from where a common vacuum level puts them."}, "search": ["the learned potential PET-MAD, with D3's dispersion, relaxed 32 placings of 2 pairs of endings, and has a work of separation of 1.11 J/m² for this one", "GaAs(111)B is made neutral by a partly filled outer plane, and ends, before relaxing and in 4 cells of its face, in Ga, As₄ at 2.4 Å", "La₂O₃ ends, before relaxing and in one cell of its face, in O, La at 0.7 Å, O at 2.1 Å"], "other_endings": ["in the same DFT with GaAs ending in As₃, Ga₄ at 0.8 Å, which ranks 0.74 J/m² behind: valence offset −0.47 eV, conduction offset +3.50 eV, dipole −0.19 eV and work of separation 0.38 J/m², with a bare ionisation energy of 5.85 eV for GaAs and O–As nearest across (its joined cell's furthest atom, of Ga, moved 0.55 Å; less sure, for states deep in a bare slab's gap)"], "bonding": "shortest distance across 1.81 Å (O–Ga, the film's atom first); contacts within 1.17 times their covalent radii and 0.7 Å of both atoms' shortest: O–Ga 1.8 per nm² at 1.81 Å, La–As 7.2 per nm² at 3.31–3.68 Å", "structure": {"cell_A": [[7.99, 0.0, 0.0], [-3.995, 6.919, 0.0], [0.0, 0.0, 51.84]], "symbols": "Ga Ga Ga As As As As Ga Ga Ga Ga As As As As Ga Ga Ga Ga As As As As Ga Ga Ga Ga As As As As Ga Ga Ga Ga As As As As Ga Ga Ga Ga As As As As Ga Ga Ga Ga As As As As Ga O La O La O O La O La O O La O La O O La O La O O La O La O O La O La O O La O La O O La O La O O La O La O O La O La O O La O La O O La O La O", "substrate_atoms": 56, "positions_from_the_learned_potential_A": [[2.15, 5.67, 6.55], [3.99, 2.48, 6.55], [-2.15, 5.67, 6.55], [-1.75, 3.31, 6.63], [-0.0, 0.29, 6.63], [1.74, 3.31, 6.63], [-0.0, 6.91, 6.69], [0.0, 0.0, 9.12], [-1.99, 3.45, 9.12], [0.0, 6.92, 9.19], [1.99, 3.45, 9.11], [0.0, 4.6, 9.98], [1.99, 1.16, 9.98], [4.0, 4.61, 9.97], [6.0, 1.15, 9.98], [2.0, 1.15, 12.42], [-0.0, 4.61, 12.42], [5.99, 1.15, 12.42], [3.99, 4.61, 12.42], [2.0, 5.77, 13.23], [3.99, 2.31, 13.23], [-2.0, 5.77, 13.23], [-0.0, 2.31, 13.23], [3.99, 2.31, 15.68], [2.0, 5.77, 15.68], [0.0, 2.31, 15.68], [-2.0, 5.77, 15.68], [0.0, 0.0, 16.49], [5.99, 3.46, 16.49], [3.99, 0.0, 16.49], [2.0, 3.46, 16.49], [5.99, 3.46, 18.94], [0.0, 0.0, 18.94], [2.0, 3.46, 18.94], [3.99, 0.0, 18.94], [2.0, 1.15, 19.76], [-0.0, 4.61, 19.76], [5.99, 1.15, 19.76], [3.99, 4.61, 19.76], [-0.0, 4.61, 22.2], [2.0, 1.15, 22.2], [3.99, 4.61, 22.2], [5.99, 1.15, 22.2], [4.0, 2.3, 22.97], [1.99, 5.77, 22.98], [-0.0, 2.3, 23.13], [-1.99, 5.77, 22.96], [1.89, 5.81, 25.41], [3.98, 2.19, 25.4], [-1.9, 5.82, 25.38], [-0.01, 2.3, 25.68], [5.89, 3.52, 26.32], [3.99, 6.82, 26.33], [2.08, 3.5, 26.36], [-0.02, 6.92, 26.45], [3.99, 4.61, 27.43], [2.01, 3.44, 45.29], [2.01, 1.13, 44.71], [0.0, 2.29, 43.21], [2.0, 3.44, 41.76], [2.0, 1.14, 41.12], [2.0, 3.44, 39.35], [2.0, 1.14, 38.72], [0.01, 2.29, 37.27], [2.0, 3.44, 35.82], [2.0, 1.14, 35.19], [1.98, 3.42, 33.36], [2.01, 1.1, 32.77], [-0.08, 2.3, 31.29], [1.92, 3.43, 29.94], [2.02, 1.15, 29.57], [4.0, 6.9, 45.29], [4.01, 4.59, 44.71], [2.0, 5.75, 43.21], [4.0, 6.9, 41.76], [4.0, 4.6, 41.12], [4.0, 6.9, 39.35], [4.0, 4.59, 38.72], [2.0, 5.75, 37.27], [4.0, 6.9, 35.82], [4.0, 4.59, 35.19], [0.02, 0.02, 33.42], [4.03, 4.59, 32.77], [2.09, 5.81, 31.29], [-0.04, 0.1, 29.9], [3.99, 4.62, 29.24], [6.0, 3.44, 45.29], [6.0, 1.13, 44.71], [4.0, 2.29, 43.21], [6.0, 3.44, 41.76], [6.0, 1.14, 41.12], [6.0, 3.44, 39.35], [6.0, 1.14, 38.72], [4.0, 2.29, 37.27], [6.0, 3.44, 35.82], [6.0, 1.14, 35.19], [-1.96, 3.43, 33.48], [5.98, 1.15, 32.79], [4.15, 2.4, 31.36], [-1.91, 3.4, 29.88], [6.03, 1.16, 29.26], [0.01, 6.9, 45.29], [0.01, 4.59, 44.71], [-2.0, 5.75, 43.21], [0.01, 6.9, 41.76], [0.01, 4.6, 41.12], [0.01, 6.9, 39.35], [0.01, 4.59, 38.72], [-1.99, 5.75, 37.27], [0.01, 6.9, 35.82], [0.01, 4.59, 35.19], [-0.0, 6.91, 33.42], [-0.04, 4.61, 32.79], [-2.03, 5.62, 31.45], [0.08, 6.92, 29.73], [0.04, 4.6, 29.4]], "relaxed_positions_A": [[2.15, 5.67, 6.55], [3.99, 2.48, 6.55], [-2.15, 5.67, 6.55], [-1.75, 3.31, 6.63], [-0.0, 0.29, 6.63], [1.74, 3.31, 6.63], [-0.0, 6.91, 6.69], [0.0, 0.0, 9.12], [-1.99, 3.45, 9.12], [0.0, 6.92, 9.19], [1.99, 3.45, 9.11], [0.0, 4.6, 9.98], [1.99, 1.16, 9.98], [4.0, 4.61, 9.97], [6.0, 1.15, 9.98], [2.0, 1.15, 12.42], [0.0, 4.61, 12.42], [5.99, 1.15, 12.42], [3.99, 4.61, 12.42], [2.0, 5.77, 13.23], [3.99, 2.31, 13.23], [-2.0, 5.77, 13.23], [0.0, 2.31, 13.23], [3.99, 2.31, 15.68], [2.0, 5.77, 15.68], [0.0, 2.31, 15.68], [-2.0, 5.77, 15.68], [0.0, 0.0, 16.49], [5.99, 3.46, 16.49], [3.99, 0.0, 16.49], [2.0, 3.46, 16.49], [5.99, 3.46, 18.94], [0.0, 0.0, 18.94], [2.0, 3.46, 18.94], [3.99, 0.0, 18.94], [2.0, 1.15, 19.76], [0.0, 4.61, 19.76], [5.99, 1.15, 19.76], [3.99, 4.61, 19.76], [0.0, 4.61, 22.2], [2.0, 1.15, 22.2], [3.99, 4.61, 22.2], [5.99, 1.15, 22.2], [3.99, 2.3, 22.97], [1.99, 5.77, 22.96], [-0.0, 2.31, 23.17], [-1.99, 5.77, 22.97], [1.89, 5.83, 25.38], [3.98, 2.18, 25.38], [-1.89, 5.84, 25.38], [-0.02, 2.32, 25.73], [5.87, 3.53, 26.32], [3.99, 6.81, 26.31], [2.08, 3.52, 26.31], [-0.0, 6.92, 26.47], [3.96, 4.63, 27.48], [2.01, 3.46, 45.32], [2.01, 1.15, 44.74], [-0.0, 2.31, 43.24], [2.0, 3.46, 41.79], [2.0, 1.16, 41.14], [2.0, 3.46, 39.38], [2.0, 1.15, 38.75], [0.0, 2.31, 37.3], [2.0, 3.46, 35.85], [2.0, 1.15, 35.22], [1.97, 3.44, 33.42], [2.01, 1.14, 32.8], [-0.02, 2.3, 31.33], [1.92, 3.42, 29.98], [2.0, 1.17, 29.51], [4.0, 6.92, 45.32], [4.01, 4.61, 44.74], [2.0, 5.77, 43.24], [4.0, 6.92, 41.79], [4.0, 4.62, 41.14], [4.0, 6.92, 39.38], [4.0, 4.61, 38.75], [2.0, 5.77, 37.3], [4.0, 6.92, 35.85], [4.0, 4.61, 35.22], [0.01, 0.03, 33.44], [4.01, 4.62, 32.8], [2.08, 5.75, 31.38], [-0.0, 0.09, 29.96], [3.98, 4.62, 29.29], [6.0, 3.46, 45.32], [6.0, 1.15, 44.74], [3.99, 2.31, 43.24], [6.0, 3.46, 41.79], [6.0, 1.16, 41.14], [6.0, 3.46, 39.38], [6.0, 1.15, 38.75], [4.0, 2.31, 37.3], [6.0, 3.46, 35.85], [6.0, 1.15, 35.22], [-1.97, 3.45, 33.45], [5.98, 1.15, 32.81], [4.04, 2.39, 31.39], [-1.93, 3.41, 29.95], [6.01, 1.16, 29.43], [0.01, 6.92, 45.32], [0.01, 4.61, 44.74], [-2.0, 5.77, 43.24], [0.01, 6.92, 41.79], [0.0, 4.62, 41.14], [0.0, 6.92, 39.38], [0.0, 4.61, 38.75], [-1.99, 5.77, 37.3], [0.0, 6.92, 35.85], [0.0, 4.61, 35.22], [-0.0, 6.92, 33.43], [-0.0, 4.63, 32.81], [-2.08, 5.71, 31.4], [0.02, 6.93, 29.78], [0.01, 4.6, 29.48]], "largest_force_eV_per_A": 0.027}, "notes_on_the_results": {"warnings": ["Alone, the slab of GaAs has states deep in its gap, as a face that isn't fully reconstructed does. Its bare levels, the dipole and the work may therefore be far from a real surface's, and so may the line-up where the crystals hardly bond.", "The joined cell has rearranged, moving an atom of Ga in GaAs by 2.6 Å, and another search could end elsewhere.", "Alone, the slab of GaAs has rearranged, moving an atom of Ga by 2.6 Å, much as in the joined cell. Its bare levels are that slab's, and the work is measured against it."]}, "run_times": ["structure search with the learned potential PET-MAD and D3 (116 atoms): 365 s on 16 vCPUs (AMD EPYC).", "r²SCAN+rVV10 potentials and edges of a bulk crystal in our DFT code, 2 runs (2 to 5 atoms): 6 to 9 s each on 16 vCPUs (AMD EPYC, Intel Xeon).", "HSE06 band edges of a bulk crystal in our DFT code, 2 runs (2 to 5 atoms): 7 to 11 s each on 16 vCPUs (AMD EPYC, Intel Xeon).", "r²SCAN+rVV10 relaxation of a slab in our DFT code, 5 runs (56 to 116 atoms): 38 to 1,503 s each on 16 vCPUs (AMD EPYC, Intel Xeon).", "r²SCAN+rVV10 single point of a slab in our DFT code, 5 runs (56 to 116 atoms): 49 to 276 s each on 16 vCPUs (AMD EPYC, Intel Xeon)."]}